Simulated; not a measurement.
{"series": "Adsorption of trimethylsilyl compounds, Me3SiX, on Si(100)-(2×1), with one H on each dimer atom, beyond DFT", "what_changes": "the group X", "about": "These values are gathered from the members' own records, and the series may have further members that aren't given here. A pair of members is compared in the methods that have both. The methods disagree on it if two put it in opposite orders, each by more than any stated margin, and it's otherwise too close to tell if one is within that margin. Signs are counted likewise. A percentage is null where the mean size is within the margin. Agreement between methods doesn't show that they're right.", "quantities": [{"quantity": "adsorption energy, in eV", "methods_and_checks": ["Plane-wave PAW DFT, with one adsorbate in a periodic slab's cell. A learned potential proposed the poses, r²SCAN+rVV10 relaxed the best, and the other functionals took its lowest structure, which they relaxed again on metals and left as it was elsewhere, so another form may be lower in them. Each value is for the lowest structure found in which the adsorbate stays whole, counted from the clean slab and the free adsorbate, and is negative for binding. A member that reacted in every start, or in effect in its lowest structure, is missing. Reactions weren't searched for and no barrier was calculated, so a member with no remark on a lower product may be only metastable too. Members can also differ in their cell, as each one's coverage shows, and unlike surfaces in their slab's thickness and in how fully they're ended. The methods beyond DFT are single points on r²SCAN+rVV10's structures. The RPA takes the whole slab and PBEsol's orbitals, and rSE adds renormalised single excitations. A CCSD(T)-corrected value is RPA+rSE's on the slab, or failing that r²SCAN+rVV10's, plus CCSD(T)'s difference from it on a capped cluster."], "members": [{"member": "SiMe3Cl", "note": "0.8 per nm²; no bond to the surface; in r²SCAN+rVV10 its class is unchecked against measurements; in CCSD(T) its class is unchecked against measurements", "CCSD(T)-corrected": -0.3, "RPA+rSE": -0.3, "RPA": -0.23, "r²SCAN+rVV10": -0.3, "rev-vdW-DF2": -0.31, "RPBE-D3": -0.3, "HSE06-D3": -0.41, "ωB97M-V": -0.38}, {"member": "SiMe3(OMe)", "note": "0.8 per nm²; no bond to the surface; in r²SCAN+rVV10 its class is unchecked against measurements; in CCSD(T) its class is unchecked against measurements", "CCSD(T)-corrected": -0.33, "RPA+rSE": -0.34, "RPA": -0.25, "r²SCAN+rVV10": -0.34, "rev-vdW-DF2": -0.35, "RPBE-D3": -0.35, "HSE06-D3": -0.45, "ωB97M-V": -0.43}, {"member": "SiMe3(NMe2)", "note": "0.8 per nm²; no bond to the surface; in r²SCAN+rVV10 its class is unchecked against measurements; in CCSD(T) its class is unchecked against measurements", "CCSD(T)-corrected": -0.42, "RPA+rSE": -0.43, "RPA": -0.29, "r²SCAN+rVV10": -0.45, "rev-vdW-DF2": -0.45, "RPBE-D3": -0.41, "HSE06-D3": -0.55, "ωB97M-V": -0.53}], "agreement": {"margin": 0.05, "all methods": {"on_each_member's_sign": {"agree": 3, "disagree": 0}, "on_each_pair's_order": {"agree": 1, "disagree": 0, "too_close_to_tell": 2}}, "RPA+rSE against CCSD(T)-corrected": {"on_each_member's_sign": {"agree": 3, "disagree": 0}, "on_each_pair's_order": {"agree": 2, "disagree": 0, "too_close_to_tell": 1}, "mean_difference": -0.00667, "mean_absolute_difference_as_percent_of_the_mean_size": 1.9, "mean_absolute_difference_in_changes_between_members_as_percent_of_their_mean_size": 8.3}, "RPA against CCSD(T)-corrected": {"on_each_member's_sign": {"agree": 3, "disagree": 0}, "on_each_pair's_order": {"agree": 1, "disagree": 0, "too_close_to_tell": 2}, "mean_difference": 0.0933, "mean_absolute_difference_as_percent_of_the_mean_size": 26.7, "mean_absolute_difference_in_changes_between_members_as_percent_of_their_mean_size": 50.0}, "r²SCAN+rVV10 against CCSD(T)-corrected": {"on_each_member's_sign": {"agree": 3, "disagree": 0}, "on_each_pair's_order": {"agree": 2, "disagree": 0, "too_close_to_tell": 1}, "mean_difference": -0.0133, "mean_absolute_difference_as_percent_of_the_mean_size": 3.8, "mean_absolute_difference_in_changes_between_members_as_percent_of_their_mean_size": 25.0}, "rev-vdW-DF2 against CCSD(T)-corrected": {"on_each_member's_sign": {"agree": 3, "disagree": 0}, "on_each_pair's_order": {"agree": 2, "disagree": 0, "too_close_to_tell": 1}, "mean_difference": -0.02, "mean_absolute_difference_as_percent_of_the_mean_size": 5.7, "mean_absolute_difference_in_changes_between_members_as_percent_of_their_mean_size": 16.7}, "RPBE-D3 against CCSD(T)-corrected": {"on_each_member's_sign": {"agree": 3, "disagree": 0}, "on_each_pair's_order": {"agree": 2, "disagree": 0, "too_close_to_tell": 1}, "mean_difference": -0.00333, "mean_absolute_difference_as_percent_of_the_mean_size": 2.9, "mean_absolute_difference_in_changes_between_members_as_percent_of_their_mean_size": 25.0}, "HSE06-D3 against CCSD(T)-corrected": {"on_each_member's_sign": {"agree": 3, "disagree": 0}, "on_each_pair's_order": {"agree": 2, "disagree": 0, "too_close_to_tell": 1}, "mean_difference": -0.12, "mean_absolute_difference_as_percent_of_the_mean_size": 34.3, "mean_absolute_difference_in_changes_between_members_as_percent_of_their_mean_size": 16.7}, "ωB97M-V against CCSD(T)-corrected": {"on_each_member's_sign": {"agree": 3, "disagree": 0}, "on_each_pair's_order": {"agree": 2, "disagree": 0, "too_close_to_tell": 1}, "mean_difference": -0.0967, "mean_absolute_difference_as_percent_of_the_mean_size": 27.6, "mean_absolute_difference_in_changes_between_members_as_percent_of_their_mean_size": 25.0}}}]}